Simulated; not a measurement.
{"fragment": "SiH3", "formula": "SiH3", "covered_by": "F*, about 15.4 a nm²", "face": "CsCl-type RuSi(110)", "about": "Part of a network of reactions for the thermal atomic layer deposition of RuSi on itself. The slab was cut from the crystal at rev-vdW-DF2's lattice (a = 2.931 Å), and is 6.3 Å thick, with its lowest 50% of atoms held and Ru and Si outermost. In rev-vdW-DF2 it had the lowest surface energy of 8 endings of 5 low-index faces that aren't polar, each in its smallest cell, at chemical potentials midway between those of the film's equilibria with its two neighbouring solids. In rev-vdW-DF2's tests of this slab with Cl, CO and an adatom, a finer k-mesh than the energies' moved an energy of adsorption by up to 0.03 eV (1.5%), a wider cell (where the site was the same) by 0.02 eV (1.1%), and more held layers by 0.04 eV (2.2%), where the percentages are of those energies' mean size. The film is taken to be this form of the crystal, though it may grow in another, or be amorphous.", "method": "Plane-wave PAW DFT. rev-vdW-DF2 made the structures and vibrations, from starts that learned potentials proposed, and r²SCAN+rVV10, optB88-vdW and RPBE are single points on those structures. optB88-vdW is close kin to rev-vdW-DF2, so their agreement shows little. RPBE has no dispersion, so it binds large fragments too weakly, to the slab and to each other. A star marks what is adsorbed. Energies are electronic, with no zero-point energy unless they say so. PET-MAD ran with D3 dispersion.", "no_result": "In DFT no start left it on the surface with the layer and the slab whole, and with no bond to a spectator that would count here as another species. That doesn't show that it can't bind.", "run_times": ["a search for a fragment's layers with the learned potential PET-MAD (84 atoms): 1,757 s on 16 vCPUs (AMD EPYC).", "anneals by molecular dynamics, and relaxations with a learned potential, and not DFT (79 atoms): 119 s on one shared H100.", "relaxations with a learned potential, and not DFT, 2 runs (79 to 83 atoms): 1 to 3 s each on one shared H100.", "rev-vdW-DF2 relaxation of a slab, 4 runs (79 to 83 atoms): 82 to 127 s each on 16 vCPUs (AMD EPYC, Intel Xeon).", "rev-vdW-DF2 single point on a slab, with a search for lower electronic states, 2 runs (79 atoms): 18 to 398 s each on 16 vCPUs (AMD EPYC).", "a search for a fragment's poses with the learned potential PET-MAD (68 atoms): 108 s on 16 vCPUs (AMD EPYC).", "a search for a fragment's poses among spectators with the learned potential PET-MAD (83 atoms): 1,146 s on 16 vCPUs (AMD EPYC).", "r²SCAN+rVV10 single point on a slab, with a search for lower electronic states (79 atoms): 518 s on 16 vCPUs (AMD EPYC).", "optB88-vdW single point on a slab, with a search for lower electronic states (79 atoms): 273 s on 16 vCPUs (AMD EPYC).", "RPBE single point on a slab, with a search for lower electronic states (79 atoms): 218 s on 16 vCPUs (AMD EPYC)."]}